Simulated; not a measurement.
{"formula": "Mg5Si3", "space_group": "P4/ncc", "property": "plasma frequency and Fermi velocity", "method": {"name": "r²SCAN", "program": "The DFT code and BoltzTraP2 26.3.1", "known_error": "In our tests on 28 metals, its plasma frequencies missed the measured ones by 13% in the median and were mostly too high, most of all in the magnets Fe and FeSn, at 1.7 and 2.6 times the measured."}, "notes": ["BoltzTraP2 interpolated the bands from 600 irreducible k-points. The sums over the Fermi surface are at 300 K, without spin–orbit coupling. The plasma frequency is Drude's, unscreened. All electrons are taken to have one mean free path λ, which isn't calculated. Correlations that make electrons heavier are left out."], "structure": {"origin_choice": 2, "cell": {"a": 6.744, "c": 13.607}, "sites": [["Mg", "4c", 0.25, 0.25, 0.2301], ["Mg", "16g", 0.0616, 0.5818, 0.104], ["Si", "4c", 0.25, 0.25, 0.0089], ["Si", "8f", 0.127, 0.873, 0.25]], "relaxed_in": "r²SCAN", "starting_structure": "a guess, made by putting other elements into another crystal's structure, and relaxing or resizing it with learned potentials"}, "values": {"plasma_frequency_eV": 3.02, "rms_fermi_velocity_1e5_m_per_s": 4.91, "resistivity_times_mean_free_path_1e-16_ohm_m2": 29.0, "lowest_plasma_frequency_eV": 2.07, "highest_plasma_frequency_eV": 3.39, "resistivity_times_mean_free_path_along_best_axis_1e-16_ohm_m2": 23.5, "resistivity_times_mean_free_path_along_worst_axis_1e-16_ohm_m2": 54.5}, "ground_state": {"method": "r²SCAN", "program": "dft", "energy_above_hull_meV_per_atom": 130, "magnetic_order": "none"}, "notes_on_the_results": {"notes": ["The plasma frequency is 3.39 eV in the ab plane and 2.07 along c, with a root mean square of 3.02. On their own k-mesh, these sums have 0.28 states per eV and atom at the Fermi level.", "The resistivity times λ is 23.5 × 10⁻¹⁶ Ω m² in the ab plane and 54.5 along c, with a harmonic mean of 29.0."]}, "run_times": {"this_property": ["r²SCAN single point with band energies, 9 runs (32 atoms, 64 k-points): from 14 s (bands at 50 k-points) to 90 s (bands at 600 k-points) on 16 vCPUs, summing to 7.4 min.", "BoltzTraP2, band interpolation and Boltzmann transport, 5 runs (32 atoms, 8 bands): from 3 s (24 irreducible k-points) to 5 s (600 irreducible k-points) on 4 vCPUs (Intel Xeon), summing to 19 s.", "Together these used 2.0 vCPU-hours."]}}